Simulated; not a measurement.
{"material": "P-6m2 WC(11-20) on P6₃/mmc MnTe(10-12)", "family": "metals on semiconductors and insulators", "design": {"substrate": "MnTe", "film": "WC", "fit": 1}, "method": "One abrupt interface between two stoichiometric slabs in vacuum, at 0 K, with the film strained to the substrate. Indices are on the axes of each space group's standard setting. Each crystal was relaxed beforehand in r²SCAN+rVV10 in VASP. The learned potential PET-MAD ranked its faces and endings, and with D3 chose the arrangement, and but for magnetic metals and some other magnets set the film's thinning and inner displacements and each slab's far face, which DFT holds as they are. r²SCAN+rVV10 in our DFT code (PAW, 480 eV, dipole correction) relaxed up to 6 Å on each side of the interface, and the same atoms of each slab alone, for up to three pairs of endings. The values are those of the pair with the highest work of separation less the cost of its two cuts, which is the potential's less what the bare slabs gain in DFT. Band edges are those of the unstrained bulk crystals in HSE06, plus any spin–orbit shift from r²SCAN in VASP, lined up by the atoms' potentials in each slab's middle, and followed to the interface along any field there.", "check_against_measurements": {"summary": "The barriers were compared with published measurements on 249 pairs, whatever face was measured and with a pair's two barriers related by its measured gap, and were 0.45 eV off for electrons and 0.53 for holes (root mean square), with the largest misses on wide gaps. Their differences between two substrates under one metal beat predicting none, though for electrons only narrowly without the gaps of over 5 eV, but those between two metals on one substrate didn't: they were 0.44 eV off against 0.38, though 70% of those measured at 0.2 eV or more had the right sign. The works were compared with those of 62 pairs, mostly from liquid drops on ceramics or glass and then raised by 28% (the median by which the solid metals' calculated surface energies exceed their liquids' measured surface tensions), and were 0.76 J/m² too high on average, most of all on nitrides, SiC and diamond, and their differences were worse than predicting none (1.04 against 0.54 J/m²). The dipole is unchecked. Where two metals' barriers were calculated to differ by 0.65 eV or more, the measured difference was typically a third of that, so a ranking of metals is the calculation's, and may not hold in real contacts. The 25 electron barriers that were calculated at 0.6 eV or less, with 1.5 eV or more for holes, were 0.5 eV too low on average. About a fifth of the library was added after this comparison: most of its magnets, ordered alloys and semimetals, every crystal of over 24 atoms, and those with Pr, Nd or a noble gas. Eleven electron barriers with those metals, seven of them Cr's, were then 0.77 eV off, or 0.43 without Cr on BN, which was 2.2 eV too low. Three more were stopped unfinished.", "properties": {"electron barrier": {"bar": "missed, with an error in a change of substrate of 0.63 eV, against a bar of 0.40 and 1.31 for predicting no change", "least_change_taken_as_resolved": "0.65 eV"}, "hole barrier": {"bar": "missed, with an error in a change of substrate of 0.80 eV, against a bar of 0.40 and 1.71 for predicting no change", "least_change_taken_as_resolved": "0.8 eV"}}, "failed": {"a barrier's change between two metals on one substrate": "an error of 0.44 eV, against a bar of 0.40 and 0.38 for predicting no change", "work of separation": "an error in a change of 1.04 J/m², against a bar of 0.45 and 0.54 for predicting no change"}}, "known_limit": "Against measurements of liquid metals on crystals with a gap, this method's works of separation did worse than predicting no change. They are those of ideal, clean faces, and can be many times the measured ones, above all on diamond, SiC and nitrides.", "warnings": ["HSE06 can miss a magnet's gap by over 1 eV. It makes those of iron(III)'s and chromium(III)'s oxides too wide, and those of manganese(II)'s compounds too narrow.", "Nothing tests how far the two crystals would react in time, or whether this interface could be grown. Other faces, endings or oxygen contents can give very different values."], "caution": "Some of these results are doubtful; see the notes after them.", "substrate": {"formula": "MnTe", "space_group": "P6_3/mmc", "lattice_lengths_A": [4.113, 4.113, 6.571], "face": "(10-12)", "cells_in_the_ending": 1, "outer_planes_before_relaxing": "Te, Mn₂ at 0.4 Å, Te at 0.8 Å, Te at 2.4 Å", "on_the_relaxed_bare_face": "each element's outermost atom lies at a depth of 0.0 Å for Te and 0.6 Å for Mn", "space_group_note": "The group is that without the spins. The cell was relaxed in a magnetic order of lower symmetry.", "hse06_gap_eV": 1.07, "r2scan_rvv10_gap_without_spin_orbit_coupling_eV": 0.75, "spin_orbit_coupling_included": true, "bare_ionisation_energy_eV": 4.63, "bare_electron_affinity_eV": 3.57}, "film": {"formula": "WC", "space_group": "P-6m2", "lattice_lengths_A": [2.905, 2.905, 2.833], "face": "(11-20)", "cells_in_the_ending": 1, "outer_planes_before_relaxing": "WC, WC at 1.5 Å, WC at 2.9 Å", "on_the_relaxed_bare_face": "each element's outermost atom lies at a depth of 0.0 Å for W and 0.0 Å for C", "note": "The lattice lengths are the unstrained crystal's, and the bare levels the strained film's.", "bare_work_function_eV": 4.69}, "fit": "6 cells of WC(11-20) on 2 of MnTe(10-12), with [0001] along [1-210], in 79.7 Å² and 176 atoms; the film is strained by −3.2% and −3.7% in the plane and +2.1% along its normal", "values": {"electron_barrier_eV": 0.94, "hole_barrier_eV": 0.12, "work_of_separation_J_per_m2": 2.4, "shortest_distance_across_A": 1.91, "interface_dipole_eV": 0.18}, "standard_errors": {"electron_barrier_eV": 0.2, "hole_barrier_eV": 0.2, "interface_dipole_eV": 0.2}, "definitions": {"electron_barrier_eV": "The substrate's conduction edge less the Fermi level.", "hole_barrier_eV": "The Fermi level less the substrate's valence edge.", "work_of_separation_J_per_m2": "The energy to part the interface into two relaxed slabs, with the film still strained.", "shortest_distance_across_A": "The shortest distance between an atom of the substrate and one of the film.", "interface_dipole_eV": "How far joining raises the film's levels against the substrate's, from where a common vacuum level puts them.", "standard_errors": "Rough allowances for tied endings, a field in a slab, charge in r²SCAN's bands or a semimetal's gap on the k-mesh. They aren't statistical, and leave out the method's own error."}, "search": ["the learned potential PET-MAD, with D3's dispersion, relaxed 32 placings, and has a work of separation of 2.06 J/m² for this one", "MnTe ends, before relaxing and in one cell of its face, in Te, Mn₂ at 0.4 Å, Te at 0.8 Å, Te at 2.4 Å", "WC ends, before relaxing and in one cell of its face, in WC, WC at 1.5 Å, WC at 2.9 Å", "the potential has no spin, and was given Mg in place of Mn"], "other_endings": [], "bonding": "shortest distance across 1.91 Å (C–Mn, the film's atom first); contacts within 1.17 times their covalent radii and 0.7 Å of both atoms' shortest: C–Mn 7.5 per nm² at 1.91–2.13 Å, W–Mn 2.5 per nm² at 2.62–2.76 Å, W–Te 8.8 per nm² at 2.69–3.04 Å", "magnetism": ["bulk MnTe is antiferromagnetic, with 4.3 µB on Mn, which came lowest from 6 collinear starts in VASP's r²SCAN before it was relaxed, by 33 meV for each magnetic atom; longer and non-collinear orders weren't tried, and the real crystal's may differ", "in our DFT code's spheres, which differ from VASP's, its magnetic atoms nearest the interface have 2.8 to 3.7 µB on Mn, against 4.3 to 4.4 µB on Mn at the bare face; inside the slab they have 4.3 to 4.4 µB on Mn", "MnTe's cells are counted as magnetic ones, and its slab's moments needn't cancel", "MnTe's spin–orbit shifts are for one arbitrary direction of its spins", "with spins started as in the bulk, the joined cell has −1.6 µB, and its parts 0.0"], "moments_of_the_structures_atoms_bohr_magnetons": [-0.03, 4.4, -4.45, -0.0, 0.01, 4.43, -4.41, -0.01, 0.0, 4.37, -4.37, -0.0, 0.0, 4.36, -4.35, -0.0, 0.0, 4.35, -4.35, 0.0, -0.0, 4.35, -4.35, 0.0, -0.0, 4.35, -4.36, -0.0, 0.0, 4.31, -4.36, 0.0, -0.02, 4.35, -4.26, -0.01, -0.08, 3.7, -2.85, 0.02, -0.03, 4.4, -4.45, -0.0, 0.01, 4.43, -4.41, -0.01, 0.0, 4.37, -4.37, -0.0, 0.0, 4.36, -4.35, -0.0, 0.0, 4.35, -4.35, 0.0, -0.0, 4.35, -4.35, 0.0, -0.0, 4.35, -4.35, -0.01, 0.0, 4.35, -4.37, 0.01, -0.01, 4.34, -4.34, -0.01, 0.0, 3.37, -3.14, 0.03, -0.08, 0.02, -0.01, -0.0, -0.0, 0.0, 0.0, 0.0, -0.0, 0.0, 0.0, 0.0, -0.01, 0.0, -0.22, -0.07, -0.07, 0.02, -0.01, -0.0, 0.01, 0.0, -0.0, 0.0, 0.0, -0.0, 0.0, 0.0, 0.03, -0.0, 0.03, 0.09, -0.08, 0.02, -0.01, -0.0, -0.0, 0.0, 0.0, 0.0, -0.0, 0.0, 0.01, 0.0, 0.01, -0.01, -0.13, -0.09, -0.07, 0.02, -0.01, -0.0, 0.01, 0.0, -0.0, 0.0, 0.0, 0.0, 0.0, 0.01, 0.01, -0.01, 0.07, 0.09, -0.08, 0.02, -0.01, -0.0, -0.0, 0.0, 0.0, 0.0, -0.0, 0.0, 0.01, -0.0, -0.01, 0.0, -0.04, -0.11, -0.07, 0.02, -0.01, -0.0, 0.01, 0.0, -0.0, 0.0, 0.0, 0.0, 0.0, 0.01, 0.02, -0.0, 0.01, 0.08], "structure": {"cell_A": [[8.225, 0.0, 0.0], [0.0, 9.691, 0.0], [0.0, 0.0, 50.4]], "symbols": "Te Mn Mn Te Te Mn Mn Te Te Mn Mn Te Te Mn Mn Te Te Mn Mn Te Te Mn Mn Te Te Mn Mn Te Te Mn Mn Te Te Mn Mn Te Te Mn Mn Te Te Mn Mn Te Te Mn Mn Te Te Mn Mn Te Te Mn Mn Te Te Mn Mn Te Te Mn Mn Te Te Mn Mn Te Te Mn Mn Te Te Mn Mn Te Te Mn Mn Te W C W C W C W C W C W C W C W C W C W C W C W C W C W C W C W C W C W C W C W C W C W C W C W C W C W C W C W C W C W C W C W C W C W C W C W C W C W C W C W C W C W C W C W C W C W C W C W C", "substrate_atoms": 80, "positions_from_the_learned_potential_A": [[2.06, 2.89, 7.52], [2.05, 5.64, 8.33], [0.0, 1.05, 8.16], [2.06, 8.47, 8.29], [4.11, 5.33, 10.21], [0.0, 8.21, 10.49], [2.06, 3.22, 10.47], [0.0, 1.31, 11.03], [2.06, 7.89, 12.72], [2.06, 1.06, 13.12], [0.0, 5.9, 13.12], [2.06, 3.92, 13.52], [4.11, 0.82, 15.13], [0.0, 3.68, 15.53], [2.06, 8.52, 15.53], [0.0, 6.54, 15.94], [2.06, 3.43, 17.55], [2.06, 6.29, 17.95], [0.0, 1.45, 17.95], [2.06, 9.15, 18.35], [4.11, 6.05, 19.96], [0.0, 8.91, 20.36], [2.06, 4.07, 20.36], [0.0, 2.08, 20.77], [2.06, 8.67, 22.38], [2.06, 1.84, 22.78], [0.0, 6.68, 22.78], [2.06, 4.7, 23.18], [4.11, 1.6, 24.79], [0.0, 4.46, 25.19], [2.06, 9.3, 25.19], [0.0, 7.31, 25.7], [2.03, 4.17, 27.32], [2.06, 7.0, 27.67], [8.22, 2.03, 27.62], [2.06, 0.1, 28.32], [4.11, 6.83, 29.76], [8.22, 9.63, 30.41], [2.15, 4.76, 30.5], [8.22, 2.88, 30.42], [6.17, 2.89, 7.52], [6.17, 5.64, 8.33], [4.11, 1.05, 8.16], [6.17, 8.47, 8.29], [0.0, 5.33, 10.21], [4.11, 8.21, 10.49], [6.17, 3.22, 10.47], [4.11, 1.31, 11.03], [6.17, 7.89, 12.72], [6.17, 1.06, 13.12], [4.11, 5.9, 13.12], [6.17, 3.92, 13.52], [8.23, 0.82, 15.13], [4.11, 3.68, 15.53], [6.17, 8.52, 15.53], [4.11, 6.54, 15.94], [6.17, 3.43, 17.55], [6.17, 6.29, 17.95], [4.11, 1.45, 17.95], [6.17, 9.15, 18.35], [8.23, 6.05, 19.96], [4.11, 8.91, 20.36], [6.17, 4.07, 20.36], [4.11, 2.08, 20.77], [6.17, 8.67, 22.38], [6.17, 1.84, 22.78], [4.11, 6.68, 22.78], [6.17, 4.7, 23.18], [8.23, 1.6, 24.79], [4.11, 4.46, 25.19], [6.17, 9.3, 25.19], [4.11, 7.31, 25.67], [6.2, 4.17, 27.33], [6.16, 7.0, 27.66], [4.11, 2.02, 27.57], [6.16, 0.1, 28.31], [8.22, 6.86, 30.12], [4.12, 9.45, 30.73], [6.06, 4.76, 30.49], [4.1, 2.83, 30.2], [4.12, 9.07, 42.88], [5.49, 7.59, 42.8], [4.12, 6.72, 41.48], [5.49, 0.23, 41.48], [4.12, 9.13, 39.98], [5.49, 7.5, 39.98], [4.12, 6.71, 38.5], [5.49, 0.22, 38.5], [4.12, 9.13, 37.0], [5.49, 7.49, 37.01], [4.12, 6.71, 35.53], [5.49, 0.22, 35.52], [4.12, 9.12, 34.0], [5.48, 7.48, 34.02], [4.12, 6.62, 32.57], [5.48, 0.29, 32.62], [4.12, 4.22, 42.88], [5.49, 2.75, 42.8], [4.12, 1.87, 41.48], [5.49, 5.07, 41.48], [4.12, 4.29, 39.98], [5.49, 2.65, 39.98], [4.12, 1.86, 38.5], [5.49, 5.07, 38.5], [4.12, 4.28, 37.01], [5.49, 2.64, 37.02], [4.12, 1.86, 35.54], [5.49, 5.08, 35.54], [4.12, 4.29, 34.03], [5.49, 2.64, 34.06], [4.12, 1.83, 32.65], [5.52, 5.11, 32.66], [6.86, 9.07, 42.88], [0.01, 7.59, 42.8], [6.86, 6.72, 41.48], [0.01, 0.23, 41.48], [6.86, 9.13, 39.98], [0.01, 7.5, 39.98], [6.86, 6.71, 38.5], [0.01, 0.22, 38.5], [6.86, 9.13, 37.0], [0.01, 7.5, 37.01], [6.86, 6.71, 35.54], [0.01, 0.23, 35.52], [6.86, 9.13, 34.01], [0.01, 7.5, 34.06], [6.87, 6.64, 32.62], [0.01, 0.27, 32.62], [6.86, 4.22, 42.88], [0.01, 2.75, 42.8], [6.86, 1.87, 41.48], [0.01, 5.07, 41.48], [6.86, 4.29, 39.98], [0.01, 2.65, 39.98], [6.86, 1.86, 38.5], [0.01, 5.07, 38.5], [6.86, 4.28, 37.02], [0.01, 2.65, 37.01], [6.86, 1.86, 35.53], [0.01, 5.08, 35.55], [6.86, 4.29, 34.06], [0.01, 2.65, 34.04], [6.85, 1.81, 32.62], [0.01, 5.13, 32.74], [1.38, 9.07, 42.88], [2.75, 7.59, 42.8], [1.38, 6.72, 41.48], [2.75, 0.23, 41.48], [1.38, 9.13, 39.98], [2.75, 7.5, 39.98], [1.38, 6.71, 38.5], [2.75, 0.22, 38.5], [1.38, 9.13, 37.0], [2.75, 7.49, 37.01], [1.38, 6.71, 35.54], [2.75, 0.22, 35.52], [1.38, 9.13, 34.01], [2.76, 7.48, 34.02], [1.37, 6.65, 32.63], [2.76, 0.29, 32.62], [1.38, 4.22, 42.88], [2.75, 2.75, 42.8], [1.38, 1.87, 41.48], [2.75, 5.07, 41.48], [1.38, 4.29, 39.98], [2.75, 2.65, 39.98], [1.38, 1.86, 38.5], [2.75, 5.07, 38.5], [1.38, 4.28, 37.02], [2.75, 2.64, 37.02], [1.38, 1.86, 35.53], [2.75, 5.08, 35.54], [1.38, 4.29, 34.06], [2.74, 2.64, 34.06], [1.39, 1.81, 32.61], [2.72, 5.11, 32.66]], "relaxed_positions_A": [[2.06, 2.89, 7.52], [2.05, 5.64, 8.33], [0.0, 1.05, 8.16], [2.06, 8.47, 8.29], [4.11, 5.33, 10.21], [0.0, 8.21, 10.49], [2.06, 3.22, 10.47], [0.0, 1.31, 11.03], [2.06, 7.89, 12.72], [2.06, 1.06, 13.12], [0.0, 5.9, 13.12], [2.06, 3.92, 13.52], [4.11, 0.82, 15.13], [0.0, 3.68, 15.53], [2.06, 8.52, 15.53], [0.0, 6.54, 15.94], [2.06, 3.43, 17.55], [2.06, 6.29, 17.95], [0.0, 1.45, 17.95], [2.06, 9.15, 18.35], [4.11, 6.05, 19.96], [0.0, 8.91, 20.36], [2.06, 4.07, 20.36], [0.0, 2.08, 20.77], [2.06, 8.67, 22.38], [2.06, 1.84, 22.78], [0.0, 6.68, 22.78], [2.06, 4.7, 23.18], [4.11, 1.6, 24.79], [0.0, 4.46, 25.19], [2.06, 9.3, 25.19], [-0.02, 7.32, 25.66], [1.98, 4.24, 27.13], [2.1, 7.04, 27.63], [8.19, 2.06, 27.48], [2.02, 0.15, 28.12], [4.16, 6.85, 29.65], [8.39, 9.72, 30.33], [1.41, 4.58, 31.13], [7.91, 2.92, 30.14], [6.17, 2.89, 7.52], [6.17, 5.64, 8.33], [4.11, 1.05, 8.16], [6.17, 8.47, 8.29], [0.0, 5.33, 10.21], [4.11, 8.21, 10.49], [6.17, 3.22, 10.47], [4.11, 1.31, 11.03], [6.17, 7.89, 12.72], [6.17, 1.06, 13.12], [4.11, 5.9, 13.12], [6.17, 3.92, 13.52], [8.23, 0.82, 15.13], [4.11, 3.68, 15.53], [6.17, 8.52, 15.53], [4.11, 6.54, 15.94], [6.17, 3.43, 17.55], [6.17, 6.29, 17.95], [4.11, 1.45, 17.95], [6.17, 9.15, 18.35], [8.23, 6.05, 19.96], [4.11, 8.91, 20.36], [6.17, 4.07, 20.36], [4.11, 2.08, 20.77], [6.17, 8.67, 22.38], [6.17, 1.84, 22.78], [4.11, 6.68, 22.78], [6.17, 4.7, 23.18], [8.23, 1.6, 24.79], [4.11, 4.46, 25.19], [6.17, 9.3, 25.19], [4.11, 7.34, 25.61], [6.11, 4.21, 27.24], [6.13, 7.07, 27.63], [4.09, 2.1, 27.55], [6.14, 0.19, 28.23], [8.3, 6.97, 29.95], [4.18, 9.18, 31.05], [5.56, 4.01, 31.12], [3.3, 2.94, 30.17], [4.19, 9.14, 42.72], [5.56, 7.67, 42.65], [4.19, 6.79, 41.33], [5.56, 0.3, 41.32], [4.19, 9.2, 39.83], [5.56, 7.57, 39.82], [4.19, 6.78, 38.35], [5.56, 0.3, 38.35], [4.19, 9.21, 36.86], [5.56, 7.57, 36.87], [4.19, 6.79, 35.4], [5.56, 0.3, 35.38], [4.19, 9.21, 33.89], [5.57, 7.57, 33.89], [4.18, 6.79, 32.44], [5.53, 0.36, 32.45], [4.19, 4.29, 42.72], [5.56, 2.82, 42.65], [4.19, 1.94, 41.33], [5.56, 5.15, 41.32], [4.19, 4.36, 39.83], [5.56, 2.72, 39.82], [4.19, 1.93, 38.35], [5.56, 5.14, 38.35], [4.19, 4.36, 36.86], [5.56, 2.72, 36.87], [4.19, 1.94, 35.39], [5.56, 5.15, 35.38], [4.19, 4.38, 33.89], [5.56, 2.73, 33.95], [4.23, 1.93, 32.49], [5.58, 5.27, 32.55], [6.93, 9.14, 42.72], [0.08, 7.67, 42.65], [6.93, 6.79, 41.33], [0.07, 0.3, 41.32], [6.93, 9.2, 39.83], [0.07, 7.57, 39.82], [6.93, 6.78, 38.35], [0.07, 0.3, 38.35], [6.93, 9.2, 36.85], [0.07, 7.57, 36.87], [6.93, 6.79, 35.39], [0.08, 0.3, 35.36], [6.93, 9.22, 33.86], [0.07, 7.58, 33.89], [6.94, 6.79, 32.43], [0.09, 0.36, 32.42], [6.93, 4.29, 42.72], [0.08, 2.82, 42.65], [6.93, 1.94, 41.33], [0.07, 5.15, 41.32], [6.93, 4.36, 39.83], [0.07, 2.72, 39.82], [6.93, 1.93, 38.35], [0.07, 5.14, 38.35], [6.93, 4.36, 36.86], [0.08, 2.72, 36.87], [6.93, 1.93, 35.39], [0.07, 5.15, 35.39], [6.93, 4.37, 33.9], [0.08, 2.71, 33.86], [6.89, 1.91, 32.46], [0.13, 5.25, 32.54], [1.45, 9.14, 42.72], [2.82, 7.67, 42.65], [1.45, 6.79, 41.33], [2.82, 0.3, 41.32], [1.45, 9.2, 39.83], [2.82, 7.57, 39.82], [1.45, 6.78, 38.35], [2.81, 0.3, 38.35], [1.44, 9.21, 36.86], [2.82, 7.57, 36.87], [1.45, 6.79, 35.4], [2.81, 0.3, 35.37], [1.45, 9.24, 33.87], [2.82, 7.58, 33.92], [1.45, 6.84, 32.46], [2.84, 0.35, 32.45], [1.45, 4.29, 42.72], [2.82, 2.82, 42.65], [1.45, 1.94, 41.33], [2.82, 5.15, 41.32], [1.45, 4.36, 39.83], [2.82, 2.72, 39.82], [1.45, 1.93, 38.35], [2.81, 5.14, 38.35], [1.45, 4.36, 36.87], [2.81, 2.72, 36.87], [1.45, 1.94, 35.37], [2.82, 5.15, 35.38], [1.45, 4.38, 33.9], [2.81, 2.72, 33.88], [1.45, 1.93, 32.37], [2.76, 5.26, 32.49]], "largest_force_eV_per_A": 0.066}, "notes_on_the_results": {"warnings": ["The Fermi level has reached r²SCAN's own valence band, whose carriers hold it back, so the barriers are less sure. The edges are read just behind the relaxed atoms.", "The joined cell has rearranged, moving an atom of Mn in MnTe by 1.5 Å, and another search could end elsewhere.", "The crystals have begun to react or mix, and the values include that. These atoms have lost at least half of their shortest bonds to their own crystal, and are bonded to the other: 2 Mn of MnTe (from Te to C)."]}, "run_times": ["structure search with the learned potential PET-MAD and D3 (176 atoms): 285 s on 16 vCPUs (AMD EPYC).", "r²SCAN+rVV10 potentials and edges of a bulk crystal in our DFT code (4 atoms): 6 s on 16 vCPUs (AMD EPYC).", "HSE06 band edges of a bulk crystal in our DFT code (4 atoms): 14 s on 16 vCPUs (AMD EPYC).", "r²SCAN+rVV10 relaxation of a slab in our DFT code, 5 runs (80 to 176 atoms): 43 to 3,775 s each on 16 vCPUs (AMD EPYC).", "r²SCAN+rVV10 single point of a slab in our DFT code (176 atoms): 595 s on 60 vCPUs (AMD EPYC).", "r²SCAN+rVV10 single point of a slab in our DFT code, 2 runs (80 to 96 atoms): 34 to 349 s each on 16 vCPUs (AMD EPYC)."]}